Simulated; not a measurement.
{"series": "Pairs of a vacancy of C with a defect on a site of C in diamond, at the charge -2", "what_changes": "the partner", "about": "These values are gathered from the members' own records, and the series may have further members that aren't given here. A pair of members is compared in the methods that have both. The methods disagree on it if two put it in opposite orders, each by more than any stated margin, and it's otherwise too close to tell if one is within that margin. Signs are counted likewise. A percentage is null where the mean size is within the margin. Agreement between methods doesn't show that they're right.", "quantities": [{"quantity": "the relaxation volume with the Fermi level tied to the valence band's edge, in Å³", "methods_and_checks": ["Plane-wave PAW DFT, from supercells' stresses, with each method on its own lattice. Against measurements, and as a share of their mean size, HSE06 missed the volumes of 12 dopants in Si, Ge, GaAs and diamond by 20% on average, the pressure shifts of 16 levels in Si, Ge, GaAs and InP by 19%, and the traceless dipoles of 6 defects in Si and diamond by 26%, with every clear sign right. Most of those levels' shifts are largely the band's own. No other host was checked, and so no oxide or nitride."], "members": [{"member": "Al on a site of C", "HSE06": 5.0, "DD-r²SCAN": 5.0, "r²SCAN": 5.0}, {"member": "Be on a site of C", "HSE06": 1.8, "DD-r²SCAN": 2.0, "r²SCAN": 1.8, "HSEsol": 1.6}, {"member": "Ge on a site of C", "HSE06": 5.7, "DD-r²SCAN": 5.7, "r²SCAN": 5.8}, {"member": "Mg on a site of C", "HSE06": 6.4, "DD-r²SCAN": 6.4, "r²SCAN": 6.4}, {"member": "S on a site of C", "HSE06": 4.3, "DD-r²SCAN": 4.5, "r²SCAN": 4.7}, {"member": "Si on a site of C", "HSE06": 3.1, "DD-r²SCAN": 3.1, "r²SCAN": 3.1}, {"member": "Sn on a site of C", "HSE06": 11.3, "DD-r²SCAN": 11.4, "r²SCAN": 11.6}, {"member": "a vacancy of C", "HSE06": -0.1, "DD-r²SCAN": -0.1, "r²SCAN": -0.1}], "agreement": {"margin": 0.7, "all methods": {"on_each_member's_sign": {"agree": 7, "disagree": 0, "too_close_to_tell": 1}, "on_each_pair's_order": {"agree": 25, "disagree": 0, "too_close_to_tell": 3}}, "DD-r²SCAN against HSE06": {"on_each_member's_sign": {"agree": 7, "disagree": 0, "too_close_to_tell": 1}, "on_each_pair's_order": {"agree": 25, "disagree": 0, "too_close_to_tell": 3}, "mean_difference": 0.0625, "mean_absolute_difference_as_percent_of_the_mean_size": 1.3, "mean_absolute_difference_in_changes_between_members_as_percent_of_their_mean_size": 2.4}, "r²SCAN against HSE06": {"on_each_member's_sign": {"agree": 7, "disagree": 0, "too_close_to_tell": 1}, "on_each_pair's_order": {"agree": 25, "disagree": 0, "too_close_to_tell": 3}, "mean_difference": 0.1, "mean_absolute_difference_as_percent_of_the_mean_size": 2.1, "mean_absolute_difference_in_changes_between_members_as_percent_of_their_mean_size": 4.1}}}]}